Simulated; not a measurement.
{"formula": "La10Sb3Se7", "space_group": "C2/m", "property": "plasma frequency and Fermi velocity", "method": {"name": "r²SCAN+rVV10", "program": "The DFT code and BoltzTraP2 26.3.1", "known_error": "In our tests on 28 metals, its plasma frequencies missed the measured ones by 13% in the median and were mostly too high, most of all in the magnets Fe and FeSn, at 1.7 and 2.6 times the measured."}, "notes": ["BoltzTraP2 interpolated the bands from 13610 irreducible k-points. The sums over the Fermi surface are at 300 K, without spin–orbit coupling. The plasma frequency is Drude's, unscreened. All electrons are taken to have one mean free path λ, which isn't calculated. Correlations that make electrons heavier are left out."], "structure": {"cell": {"a": 7.627, "b": 22.019, "c": 7.607, "beta": 109.34}, "sites": [["La", "4i", 0.2542, 0, 0.7434], ["La", "8j", 0.2483, 0.3997, 0.7481], ["La", "8j", 0.2486, 0.303, 0.2386], ["Sb", "2a", 0, 0, 0], ["Sb", "4h", 0, 0.2973, 0.5], ["Se", "2d", 0, 0.5, 0.5], ["Se", "4g", 0, 0.2003, 0], ["Se", "4g", 0, 0.4029, 0], ["Se", "4h", 0, 0.0994, 0.5]], "relaxed_in": "r²SCAN+rVV10", "starting_structure": "a guess, made by putting other elements into another crystal's structure, and relaxing or resizing it with learned potentials"}, "values": {"plasma_frequency_eV": 3.91, "rms_fermi_velocity_1e5_m_per_s": 5.93, "resistivity_times_mean_free_path_1e-16_ohm_m2": 19.8, "lowest_plasma_frequency_eV": 3.76, "highest_plasma_frequency_eV": 4.04, "resistivity_times_mean_free_path_along_best_axis_1e-16_ohm_m2": 18.4, "resistivity_times_mean_free_path_along_worst_axis_1e-16_ohm_m2": 21.0}, "ground_state": {"method": "r²SCAN+rVV10", "program": "dft", "energy_above_hull_meV_per_atom": 9, "magnetic_order": "none"}, "notes_on_the_results": {"notes": ["The plasma frequency is 4.04 eV at 9° from [101], 3.92 along b and 3.76 at 9° from [10−1], with a root mean square of 3.91. On their own k-mesh, these sums have 0.50 states per eV and atom at the Fermi level.", "The resistivity times λ is 18.4 × 10⁻¹⁶ Ω m² at 12° from [101], 20.2 along b and 21.0 at 12° from [10−1], with a harmonic mean of 19.8."]}, "run_times": {"this_property": ["r²SCAN+rVV10 single point with band energies, 33 runs (20 atoms, 75 k-points): from 21 s (bands at 48 k-points) to 5.1 min (bands at 972 k-points) on 16 vCPUs (AMD EPYC), summing to 87 min.", "BoltzTraP2, band interpolation and Boltzmann transport, 5 runs (20 atoms, 10 bands): from 3 s (48 irreducible k-points) to 21 s (2,066 irreducible k-points) on 4 vCPUs (AMD EPYC), summing to 39 s.", "BoltzTraP2, band interpolation and Boltzmann transport, 2 runs (20 atoms, 10 bands): 2.9 min (5,858 irreducible k-points) and 9.8 min (13,610 irreducible k-points) on 32 vCPUs.", "Together these used 30 vCPU-hours."]}}